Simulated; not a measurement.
{"formula": "NaV5Se8", "space_group": "Cm", "property": "a calculation that gave no result", "of": {"calculation": "magnetocrystalline anisotropy", "settings": {"functional": "r2SCAN", "self-consistent": false}}, "method": {"name": "magnetocrystalline anisotropy, for the crystal as relaxed in r²SCAN", "program": "dft"}, "notes": ["The remaining notes are on the crystal's structure and ground state.", "r²SCAN can choose the wrong magnetic order, or give one to a crystal that really has none."], "caution": "The crystal's structure or ground state is in some doubt; see the notes after the results.", "structure": {"cell": {"a": 18.934, "b": 3.66, "c": 8.848, "beta": 106.43}, "sites": [["Na", "2a", 0, 0, 0], ["V", "2a", 0.1284, 0, 0.465], ["V", "2a", 0.1811, 0, 0.8384], ["V", "2a", 0.4628, 0, 0.5018], ["V", "2a", 0.7581, 0, 0.138], ["V", "2a", 0.8268, 0, 0.5251], ["Se", "2a", 0.0476, 0, 0.6464], ["Se", "2a", 0.2373, 0, 0.3393], ["Se", "2a", 0.3075, 0, 0.0021], ["Se", "2a", 0.395, 0, 0.7042], ["Se", "2a", 0.5494, 0, 0.3046], ["Se", "2a", 0.6318, 0, 0.9805], ["Se", "2a", 0.713, 0, 0.65], ["Se", "2a", 0.8946, 0, 0.3269]], "relaxed_in": "r²SCAN", "starting_structure": "a guess, made by putting other elements into another crystal's structure, and relaxing or resizing it with learned potentials"}, "ground_state": {"method": "r²SCAN", "program": "dft", "energy_above_hull_meV_per_atom": 19, "magnetic_order": "ferromagnetic"}, "notes_on_the_results": {"notes": ["The anisotropy is not settled, since spin–orbit coupling cants the spins or mixes the levels too strongly for second variation to hold. Second variation gives K = 0.42 MJ/m³, which isn't given as a value. Spin–orbit coupling is added to the collinear state by second variation. In r²SCAN the spin moments within atomic spheres are V3 1.81, V5 1.92, V1 1.87, V4 1.80, V2 1.87, Se8 −0.12, Se1 −0.08, Se7 −0.09, Se2 −0.08, Se6 −0.12, Se3 −0.13, Se5 −0.10, Se4 −0.11 μB. The net spin moment gives μ₀M = 0.40 T. Without spin–orbit coupling, and on a rough k-mesh, the gap is about 0.2 eV. The finest k-mesh has 480 points, with 163 empty bands and a smearing of 0.05 eV.", "The remaining notes are on the crystal's structure and ground state.", "The crystal's relaxation began in space group C2/m with 14 atoms in the primitive cell, and didn't keep that symmetry.", "Calculated moments can open a gap as narrow as this crystal's in one that is really a metal, as r²SCAN's do in TaSe₂, though a real gap may also be wider."]}, "run_times": {"this_calculation": ["r²SCAN single point with force-theorem magnetic anisotropy, 2 runs (14 atoms, 60 k-points, spin-polarised): 2.1 min and 3.3 min (480-point k-mesh for the non-self-consistent bands) on 16 vCPUs.", "pymatgen, Ewald sums of magnetic dipoles: 1 s on 4 vCPUs (AMD EPYC).", "Together these used 85 vCPU-minutes."]}}